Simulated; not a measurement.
{"material": "amorphous Si₅₁Ta₂₈Sc₂₁ oxide", "family": "silicate, aluminate and oxynitride glasses", "design": {"Al": 0, "Mg": 0, "Sr": 0, "La": 0, "Y": 0, "Sc": 21, "Ta": 28, "Ti": 0, "nitrogen": 0}, "nominal_atomic_percent": {"Si": 16.8, "Ta": 9.23, "Sc": 6.92, "O": 67.05}, "method": "One small cell of this glass, which a learned potential quenched from the melt. r²SCAN in the DFT code relaxed the atoms without spin, in a cell whose volume the potential had set, and HSE06 was run on the result. A gap lies between a cell's highest filled and lowest empty levels at Γ, so tail and defect states count. The formation energy is from the elements' crystals and O₂ and N₂ molecules, with no correction. The quench is many orders of magnitude faster than any real melt's, and the glass has no hydrogen or pores, so a deposited film may be denser or lighter. This composition may crystallise or unmix when it is really melted.", "check_against_measurements": "None of these values has been checked against measurements.", "atoms_in_the_cell": {"O": 53, "Sc": 5, "Si": 14, "Ta": 7}, "shows_crystalline_order": false, "formation_energy_ev_per_atom": -3.023, "r2scan_gap_ev": 4.308, "hse06_gap_ev": 5.444, "relaxation": {"converged": true, "steps": 9, "energy_change_ev": -0.282, "largest_force_left_ev_per_angstrom": 0.043}, "structure_from_the_learned_potential": {"cubic_cell_side_angstrom": 10.501, "positions_angstrom": {"O": [[7.662, 3.081, 4.236], [5.27, 10.198, 5.266], [9.546, 0.541, 8.315], [9.396, 6.698, 7.734], [9.134, 2.492, 1.555], [6.534, 1.804, 1.973], [8.657, 4.852, 9.423], [7.789, 1.348, 10.15], [2.996, 9.056, 5.291], [0.165, 3.298, 8.686], [3.678, 6.522, 10.102], [6.777, 6.128, 6.465], [4.894, 2.368, 4.383], [1.763, 1.086, 8.513], [8.365, 8.723, 5.534], [9.408, 2.546, 6.32], [4.998, 7.762, 4.084], [3.232, 4.57, 6.864], [1.102, 5.913, 9.864], [4.452, 1.102, 7.517], [10.355, 2.951, 3.785], [7.647, 6.718, 0.504], [5.984, 5.347, 9.45], [2.253, 2.007, 3.337], [1.891, 1.02, 0.978], [0.467, 8.635, 5.13], [0.477, 10.0, 2.707], [3.488, 3.326, 1.248], [1.867, 4.176, 4.708], [9.058, 0.691, 4.361], [9.482, 5.034, 2.127], [5.732, 3.378, 6.832], [7.109, 3.904, 0.749], [4.565, 6.595, 7.649], [0.677, 5.046, 6.908], [1.292, 1.821, 5.863], [2.195, 6.617, 5.424], [5.962, 7.924, 9.436], [4.117, 9.962, 2.945], [4.522, 0.926, 10.485], [8.199, 9.18, 9.723], [8.829, 8.293, 2.839], [4.772, 5.191, 4.666], [1.062, 3.571, 1.545], [6.504, 9.088, 1.244], [3.567, 9.2, 8.988], [1.453, 8.938, 0.385], [7.266, 1.272, 6.089], [6.278, 5.69, 2.81], [9.993, 0.17, 0.391], [8.928, 6.066, 4.663], [3.639, 6.078, 2.407], [1.571, 8.134, 7.487]], "Sc": [[2.742, 5.194, 0.917], [6.06, 3.488, 3.221], [8.25, 6.382, 2.753], [2.127, 7.858, 9.38], [5.348, 0.134, 1.609]], "Si": [[4.857, 6.291, 3.421], [8.877, 0.162, 9.755], [1.992, 5.127, 5.988], [1.82, 8.132, 5.91], [1.319, 2.679, 4.482], [0.855, 10.217, 1.135], [7.667, 2.348, 0.93], [7.103, 8.273, 0.021], [7.363, 5.212, 10.287], [2.264, 2.405, 1.758], [4.315, 9.241, 4.361], [10.073, 3.572, 2.297], [8.416, 1.988, 5.154], [5.01, 6.653, 9.183]], "Ta": [[3.502, 0.502, 9.004], [8.409, 6.971, 6.149], [10.374, 5.23, 8.638], [9.662, 9.434, 4.016], [5.436, 1.499, 5.926], [0.221, 1.835, 7.541], [5.089, 5.073, 6.528]]}}, "structure_relaxed_by_dft": {"cubic_cell_side_angstrom": 10.501, "positions_angstrom": {"O": [[7.709, 3.103, 4.267], [5.234, 10.167, 5.362], [9.505, 0.598, 8.331], [9.359, 6.715, 7.665], [9.147, 2.499, 1.565], [6.526, 1.848, 2.006], [8.658, 4.86, 9.397], [7.749, 1.323, 10.212], [2.943, 9.089, 5.311], [0.204, 3.325, 8.676], [3.632, 6.518, 10.152], [6.681, 6.218, 6.362], [4.979, 2.297, 4.454], [1.742, 1.018, 8.491], [8.327, 8.764, 5.439], [9.411, 2.52, 6.334], [4.953, 7.721, 4.182], [3.239, 4.511, 6.775], [1.015, 5.995, 9.735], [4.488, 1.137, 7.631], [10.382, 2.949, 3.776], [7.663, 6.728, 0.5], [5.97, 5.345, 9.512], [2.273, 2.021, 3.321], [1.829, 1.1, 0.947], [0.443, 8.535, 5.088], [0.516, 9.992, 2.672], [3.473, 3.344, 1.222], [1.888, 4.212, 4.614], [9.058, 0.691, 4.327], [9.496, 5.056, 2.147], [5.756, 3.396, 6.865], [7.147, 3.927, 0.765], [4.518, 6.503, 7.721], [0.686, 5.061, 6.835], [1.333, 1.891, 5.878], [2.27, 6.62, 5.397], [5.912, 7.918, 9.494], [4.153, 9.935, 2.996], [4.417, 0.729, 0.055], [8.164, 9.187, 9.697], [8.867, 8.327, 2.787], [4.823, 5.073, 4.634], [1.071, 3.634, 1.561], [6.532, 9.08, 1.283], [3.582, 9.128, 8.792], [1.557, 9.054, 0.292], [7.296, 1.238, 6.09], [6.324, 5.738, 2.856], [9.972, 0.134, 0.387], [8.906, 6.132, 4.659], [3.675, 6.036, 2.452], [1.5, 8.078, 7.459]], "Sc": [[2.762, 5.197, 0.989], [6.086, 3.483, 3.327], [8.276, 6.427, 2.752], [2.106, 7.861, 9.32], [5.375, 0.118, 1.661]], "Si": [[4.894, 6.271, 3.473], [8.849, 0.17, 9.76], [2.012, 5.123, 5.927], [1.805, 8.102, 5.891], [1.348, 2.698, 4.474], [0.869, 10.256, 1.106], [7.664, 2.366, 0.958], [7.092, 8.281, 0.033], [7.383, 5.22, 10.289], [2.243, 2.438, 1.753], [4.292, 9.221, 4.422], [10.079, 3.592, 2.306], [8.449, 1.968, 5.158], [4.979, 6.629, 9.24]], "Ta": [[3.479, 0.406, 9.001], [8.328, 7.044, 6.101], [10.333, 5.276, 8.527], [9.701, 9.428, 3.988], [5.478, 1.443, 6.009], [0.246, 1.855, 7.569], [5.081, 5.048, 6.533]]}}, "run_times": ["a learned potential's quench at 7 K/ps in LAMMPS, 4 melts to a run, 4 runs (397 to 398 atoms): 2,697 to 3,364 s each on 4 vCPUs (AMD EPYC, Intel Xeon).", "a learned potential's quench of 6 small cells in LAMMPS (79 atoms): 188 s on 4 vCPUs (AMD EPYC).", "r²SCAN relaxation, 6 runs (79 to 82 atoms): 34 to 76 s each on 16 vCPUs (AMD EPYC, Intel Xeon).", "r²SCAN single point, 6 runs (79 to 82 atoms): 5 to 16 s each on 16 vCPUs (AMD EPYC, Intel Xeon).", "HSE06 single point, 6 runs (79 to 82 atoms): 19 to 26 s each on 16 vCPUs (AMD EPYC, Intel Xeon)."]}